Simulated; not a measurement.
{"material": "P6₃22 BaAl₂O₄(0001) on P6₃/mmc MoTe₂(0001)", "family": "junctions of semiconductors and insulators", "design": {"substrate": "MoTe2", "film": "BaAl2O4", "fit": 1}, "method": "One abrupt interface between two stoichiometric slabs in vacuum, at 0 K, with the film strained to the substrate. Each crystal was relaxed beforehand in r²SCAN+rVV10 in VASP. The learned potential PET-MAD ranked its faces and endings, and with D3 chose the arrangement, and but for a ferromagnet set the film's thinning and inner displacements and each slab's far face, which DFT holds as they are. r²SCAN+rVV10 in our DFT code (PAW, 480 eV, dipole correction) relaxed up to 6 Å on each side of the interface, and the same atoms of each slab alone, for up to three pairs of endings. The values are those of the pair with the highest work of separation less what its two cuts cost in the potential. Band edges are those of the unstrained bulk crystals in HSE06, plus any spin–orbit shift from r²SCAN in VASP, lined up by the atoms' potentials in each slab's middle, and followed to the interface along any field there.", "check_against_measurements": {"summary": "The valence offsets were compared with published measurements on 103 pairs, whatever face was measured, and the conduction offsets on 40, many of them derived from measured gaps. They were 0.91 and 0.93 eV off (root mean square). Half of the valence offsets were within 0.38 eV, but 19 missed by over 1 eV, and the worst by 3.9 eV. Sorted afterwards, those with a face that is said to be made neutral by a partly filled plane, or with a warning of a field, did no better than predicting no change, and those with a gap of over 6 eV were about 1.2 eV off. The work and the dipole are unchecked. About a fifth of the library was added after this comparison: most of its magnets, ordered alloys and semimetals, every crystal of over 24 atoms, and those with Pr, Nd or a noble gas.", "properties": {"valence offset": {"bar": "missed, with a mean error in a change of 0.92 eV, against a bar of 0.35 and 1.76 for predicting no change", "least_change_taken_as_resolved": "0.95 eV"}, "conduction offset": {"bar": "missed, with a mean error in a change of 0.70 eV, against a bar of 0.35 and 1.42 for predicting no change", "least_change_taken_as_resolved": "0.95 eV"}}}, "known_limit": "Where a line on other endings gives only their values, their warnings weren't printed. Such an ending may have a field, charge in its bands, next to no gap or rearranged atoms, as about half of those in a test of junctions did.", "warnings": ["Nothing tests whether the two crystals would react, or whether this interface could be grown. Other faces, endings or oxygen contents can give very different values."], "substrate": {"formula": "MoTe2", "space_group": "P6_3/mmc", "lattice_lengths_A": [3.546, 3.546, 14.239], "face": "(0001)", "cells_in_the_ending": 1, "outer_planes_before_relaxing": "Te, Mo at 1.8 Å", "hse06_gap_eV": 1.21, "spin_orbit_coupling_included": true, "bare_ionisation_energy_eV": 5.14, "bare_electron_affinity_eV": 3.93}, "film": {"formula": "BaAl2O4", "space_group": "P6_322", "lattice_lengths_A": [5.183, 5.183, 8.867], "face": "(0001)", "cells_in_the_ending": 1, "outer_planes_before_relaxing": "Al, O₃ at 0.5 Å, Al at 1.0 Å, BaO at 2.7 Å", "hse06_gap_eV": 5.63, "spin_orbit_coupling_included": true, "bare_ionisation_energy_eV": 7.33, "bare_electron_affinity_eV": 1.69}, "fit": "3 cells of BaAl₂O₄(0001) on 7 of MoTe₂(0001), with [10-10] along [5-4-10], in 76.2 Å² and 189 atoms; the film is strained by +4.5% and +4.5% in the plane and −1.9% along its normal", "values": {"valence_offset_eV": -1.82, "conduction_offset_eV": 2.61, "work_of_separation_J_per_m2": 0.37, "shortest_distance_across_A": 3.14, "interface_dipole_eV": 0.37, "alignment": "straddling (type I), with the lower conduction edge in MoTe₂ and the higher valence edge in MoTe₂"}, "standard_errors": {"work_of_separation_J_per_m2": 0.03, "valence_offset_eV": 0.14, "conduction_offset_eV": 0.14, "interface_dipole_eV": 0.44, "shortest_distance_across_A": 0.11}, "definitions": {"valence_offset_eV": "The film's valence edge less the substrate's.", "conduction_offset_eV": "The film's conduction edge less the substrate's.", "work_of_separation_J_per_m2": "The energy to part the interface into two relaxed slabs, with the film still strained.", "shortest_distance_across_A": "The shortest distance between an atom of the substrate and one of the film.", "interface_dipole_eV": "How far joining raises the film's levels against the substrate's, from where a common vacuum level puts them.", "standard_errors": "Rough allowances for tied endings, a field in a slab or charge in r²SCAN's bands. They aren't statistical, and leave out the method's own error."}, "search": ["the learned potential PET-MAD, with D3's dispersion, relaxed 64 placings of 2 pairs of endings, and has a work of separation of 0.47 J/m² for this one", "MoTe₂ ends, before relaxing and in one cell of its face, in Te, Mo at 1.8 Å", "BaAl₂O₄ ends, before relaxing and in one cell of its face, in Al, O₃ at 0.5 Å, Al at 1.0 Å, BaO at 2.7 Å"], "other_endings": ["in the same DFT with BaAl₂O₄ ending in BaO, Al at 1.7 Å, O₃ at 2.2 Å, Al at 2.7 Å, which ranks 0.00 J/m² behind: valence offset −1.54 eV, conduction offset +2.89 eV, dipole −0.51 eV and work of separation 0.30 J/m²", "another pair of endings ties with the first, in this ranking or in the potential's alone, so its values could have come first"], "bonding": "shortest distance across 3.14 Å (Al–Te, the film's atom first); contacts within 1.17 times their covalent radii and 0.7 Å of both atoms' shortest: none", "structure": {"cell_A": [[-1.773, 9.212, 0.0], [-7.092, -6.142, 0.0], [0.0, 0.0, 61.44]], "symbols": "Te Mo Te Te Mo Te Te Mo Te Te Mo Te Te Mo Te Te Mo Te Te Mo Te Te Mo Te Te Mo Te Te Mo Te Te Mo Te Te Mo Te Te Mo Te Te Mo Te Te Mo Te Te Mo Te Te Mo Te Te Mo Te Te Mo Te Te Mo Te Te Mo Te Te Mo Te Te Mo Te Te Mo Te Te Mo Te Te Mo Te Te Mo Te Te Mo Te Ba O Al O O O Al Ba O Al O O O Al Ba O Al O O O Al Ba O Al O O O Al Ba O Al O O O Al Ba O Al O O O Al Ba O Al O O O Al Ba O Al O O O Al Ba O Al O O O Al Ba O Al O O O Al Ba O Al O O O Al Ba O Al O O O Al Ba O Al O O O Al Ba O Al O O O Al Ba O Al O O O Al", "substrate_atoms": 84, "positions_from_the_learned_potential_A": [[-3.55, -2.05, 6.88], [-5.33, -1.02, 8.67], [-3.55, -2.05, 10.47], [-5.32, -1.02, 13.95], [-3.55, -2.05, 15.74], [-5.32, -1.02, 17.54], [-3.55, -2.05, 21.07], [-5.32, -1.02, 22.86], [-3.55, -2.05, 24.66], [-5.31, -1.02, 28.15], [-3.55, -2.04, 29.95], [-5.31, -1.02, 31.76], [-5.32, 1.02, 6.88], [-7.1, 2.05, 8.67], [-5.32, 1.02, 10.47], [-7.09, 2.05, 13.95], [-5.32, 1.02, 15.74], [-7.09, 2.05, 17.54], [-5.32, 1.02, 21.07], [-7.09, 2.05, 22.86], [-5.32, 1.02, 24.66], [-7.08, 2.04, 28.13], [-5.31, 1.01, 29.95], [-7.09, 2.06, 31.72], [-1.78, 1.02, 6.88], [-3.55, 2.05, 8.67], [-1.78, 1.02, 10.47], [-3.55, 2.05, 13.95], [-1.77, 1.02, 15.74], [-3.55, 2.05, 17.54], [-1.77, 1.02, 21.07], [-3.55, 2.05, 22.86], [-1.77, 1.02, 24.66], [-3.54, 2.06, 28.16], [-1.76, 1.01, 29.92], [-3.52, 2.0, 31.73], [-3.55, 4.09, 6.88], [-5.33, 5.12, 8.67], [-3.55, 4.09, 10.47], [-5.32, 5.12, 13.95], [-3.55, 4.09, 15.74], [-5.32, 5.12, 17.54], [-3.55, 4.09, 21.07], [-5.32, 5.12, 22.86], [-3.55, 4.09, 24.66], [-5.3, 5.11, 28.17], [-3.54, 4.09, 29.99], [-5.36, 5.12, 31.73], [-7.1, 4.09, 6.88], [-7.1, -4.09, 8.67], [-7.1, 4.09, 10.47], [-7.09, -4.09, 13.95], [-7.09, 4.09, 15.74], [-7.09, -4.09, 17.54], [-7.09, 4.09, 21.07], [-7.09, -4.09, 22.86], [-7.09, 4.09, 24.66], [-7.08, -4.09, 28.13], [-7.1, 4.09, 29.92], [-7.1, -4.11, 31.72], [-7.1, -2.05, 6.88], [-1.78, 5.12, 8.67], [-7.1, -2.05, 10.47], [-1.77, 5.12, 13.95], [-7.09, -2.05, 15.74], [-1.77, 5.12, 17.54], [-7.09, -2.05, 21.07], [-1.77, 5.12, 22.86], [-7.09, -2.05, 24.66], [-1.78, 5.11, 28.16], [-7.07, -2.04, 29.95], [-1.74, 5.16, 31.73], [-1.78, 7.17, 6.88], [-1.78, -1.02, 8.67], [-1.78, 7.16, 10.47], [-1.77, -1.02, 13.95], [-1.77, 7.17, 15.74], [-1.77, -1.02, 17.54], [-1.77, 7.17, 21.07], [-1.77, -1.02, 22.86], [-1.77, 7.17, 24.66], [-1.78, -1.03, 28.13], [-1.76, 7.18, 29.92], [-1.75, -1.02, 31.72], [-3.52, 4.1, 54.22], [-7.65, -3.05, 54.56], [-7.66, -3.06, 52.83], [-2.4, 7.35, 52.26], [-1.57, 4.48, 52.27], [-6.6, 0.5, 52.27], [-8.25, 0.01, 51.81], [-3.52, 4.11, 50.07], [-8.25, 0.0, 50.08], [-8.25, 0.01, 48.35], [-7.54, 1.58, 47.91], [-2.87, 5.99, 47.91], [-7.25, -1.39, 47.9], [-7.66, -3.06, 47.46], [-3.52, 4.1, 45.73], [-7.66, -3.06, 45.73], [-7.66, -3.06, 44.0], [-2.4, 7.34, 43.55], [-1.57, 4.48, 43.56], [-6.6, 0.49, 43.55], [-8.25, 0.01, 43.11], [-3.52, 4.11, 41.38], [-8.25, 0.01, 41.38], [-8.25, 0.01, 39.65], [-7.54, 1.58, 39.21], [-2.87, 5.99, 39.21], [-7.25, -1.39, 39.2], [-7.65, -3.07, 38.76], [-3.55, 4.1, 36.97], [-7.54, -3.12, 37.04], [-7.65, -3.11, 35.31], [-2.43, 7.23, 34.84], [-1.52, 4.47, 35.0], [-6.68, 0.5, 34.84], [-1.19, 6.09, 34.62], [-8.84, 3.08, 54.22], [-5.88, 2.06, 54.56], [-5.88, 2.06, 52.83], [-5.95, -2.89, 52.26], [-6.89, 3.46, 52.27], [-4.82, 5.61, 52.27], [-6.48, 5.13, 51.81], [-8.84, 3.09, 50.07], [-6.47, 5.12, 50.08], [-6.48, 5.13, 48.35], [-3.99, -2.52, 47.91], [-6.42, -4.25, 47.91], [-5.48, 3.73, 47.9], [-5.89, 2.06, 47.46], [-8.84, 3.08, 45.73], [-5.89, 2.05, 45.73], [-5.89, 2.06, 44.0], [-5.95, -2.89, 43.55], [-6.89, 3.46, 43.56], [-4.83, 5.61, 43.55], [-6.48, 5.13, 43.11], [-8.84, 3.08, 41.38], [-6.48, 5.12, 41.38], [-6.48, 5.13, 39.65], [-3.99, -2.52, 39.21], [-6.42, -4.25, 39.21], [-5.48, 3.73, 39.2], [-5.9, 2.05, 38.76], [-8.84, 3.06, 37.01], [-6.02, 2.04, 37.03], [-5.94, 2.03, 35.31], [-5.97, -2.98, 34.79], [-6.83, 3.46, 34.83], [-4.9, 5.64, 35.04], [-6.46, 5.11, 34.61], [-5.3, -1.02, 54.22], [-4.1, 7.18, 54.56], [-4.11, 7.18, 52.83], [-4.18, 2.23, 52.26], [-3.34, -0.64, 52.27], [-1.28, 1.52, 52.27], [-2.93, 1.04, 51.81], [-5.3, -1.01, 50.07], [-2.93, 1.03, 50.08], [-2.93, 1.03, 48.35], [-2.22, 2.6, 47.91], [-4.64, 0.87, 47.91], [-1.93, -0.36, 47.9], [-4.12, 7.18, 47.46], [-5.3, -1.01, 45.73], [-4.12, 7.17, 45.73], [-4.11, 7.18, 44.0], [-4.18, 2.22, 43.55], [-3.34, -0.64, 43.56], [-1.28, 1.52, 43.55], [-2.93, 1.03, 43.11], [-5.3, -1.01, 41.38], [-2.93, 1.03, 41.38], [-2.93, 1.03, 39.65], [-2.22, 2.6, 39.21], [-4.64, 0.87, 39.21], [-1.93, -0.36, 39.2], [-4.11, 7.18, 38.76], [-5.32, -1.04, 36.97], [-2.3, -1.93, 37.03], [-2.35, -2.02, 35.31], [-4.21, 2.13, 35.02], [-3.3, -0.63, 34.81], [-1.36, 1.53, 34.91], [-2.97, 1.03, 34.64]], "relaxed_positions_A": [[-3.55, -2.05, 6.88], [-5.33, -1.02, 8.67], [-3.55, -2.05, 10.47], [-5.32, -1.02, 13.95], [-3.55, -2.05, 15.74], [-5.32, -1.02, 17.54], [-3.55, -2.05, 21.07], [-5.32, -1.02, 22.86], [-3.55, -2.05, 24.66], [-5.31, -1.03, 28.13], [-3.55, -2.04, 29.94], [-5.31, -1.02, 31.76], [-5.32, 1.02, 6.88], [-7.1, 2.05, 8.67], [-5.32, 1.02, 10.47], [-7.09, 2.05, 13.95], [-5.32, 1.02, 15.74], [-7.09, 2.05, 17.54], [-5.32, 1.02, 21.07], [-7.09, 2.05, 22.86], [-5.32, 1.02, 24.66], [-7.08, 2.04, 28.12], [-5.32, 1.01, 29.94], [-7.1, 2.05, 31.71], [-1.78, 1.02, 6.88], [-3.55, 2.05, 8.67], [-1.78, 1.02, 10.47], [-3.55, 2.05, 13.95], [-1.77, 1.02, 15.74], [-3.55, 2.05, 17.54], [-1.77, 1.02, 21.07], [-3.55, 2.05, 22.86], [-1.77, 1.02, 24.66], [-3.55, 2.06, 28.16], [-1.75, 1.01, 29.91], [-3.52, 2.0, 31.72], [-3.55, 4.09, 6.88], [-5.33, 5.12, 8.67], [-3.55, 4.09, 10.47], [-5.32, 5.12, 13.95], [-3.55, 4.09, 15.74], [-5.32, 5.12, 17.54], [-3.55, 4.09, 21.07], [-5.32, 5.12, 22.86], [-3.55, 4.09, 24.66], [-5.3, 5.11, 28.16], [-3.54, 4.09, 29.97], [-5.36, 5.12, 31.72], [-7.1, 4.09, 6.88], [-7.1, -4.09, 8.67], [-7.1, 4.09, 10.47], [-7.09, -4.09, 13.95], [-7.09, 4.09, 15.74], [-7.09, -4.09, 17.54], [-7.09, 4.09, 21.07], [-7.09, -4.09, 22.86], [-7.09, 4.09, 24.66], [-7.08, -4.09, 28.12], [-7.1, 4.08, 29.91], [-7.09, -4.11, 31.71], [-7.1, -2.05, 6.88], [-1.78, 5.12, 8.67], [-7.1, -2.05, 10.47], [-1.77, 5.12, 13.95], [-7.09, -2.05, 15.74], [-1.77, 5.12, 17.54], [-7.09, -2.05, 21.07], [-1.77, 5.12, 22.86], [-7.09, -2.05, 24.66], [-1.78, 5.11, 28.16], [-7.07, -2.05, 29.94], [-1.74, 5.16, 31.72], [-1.78, 7.17, 6.88], [-1.78, -1.02, 8.67], [-1.78, 7.16, 10.47], [-1.77, -1.02, 13.95], [-1.77, 7.17, 15.74], [-1.77, -1.02, 17.54], [-1.77, 7.17, 21.07], [-1.77, -1.02, 22.86], [-1.77, 7.17, 24.66], [-1.78, -1.03, 28.12], [-1.77, 7.18, 29.91], [-1.76, -1.02, 31.71], [-3.52, 4.1, 54.23], [-7.65, -3.06, 54.57], [-7.66, -3.06, 52.85], [-2.4, 7.35, 52.28], [-1.57, 4.48, 52.29], [-6.59, 0.49, 52.28], [-8.25, 0.01, 51.83], [-3.52, 4.11, 50.08], [-8.24, 0.0, 50.1], [-8.25, 0.01, 48.37], [-7.54, 1.57, 47.92], [-2.87, 5.98, 47.92], [-7.25, -1.39, 47.92], [-7.66, -3.06, 47.47], [-3.52, 4.1, 45.75], [-7.66, -3.07, 45.75], [-7.66, -3.06, 44.02], [-2.4, 7.34, 43.57], [-1.57, 4.48, 43.58], [-6.6, 0.49, 43.57], [-8.25, 0.01, 43.12], [-3.52, 4.1, 41.4], [-8.25, 0.0, 41.4], [-8.25, 0.01, 39.67], [-7.54, 1.57, 39.22], [-2.87, 5.98, 39.22], [-7.25, -1.39, 39.22], [-7.65, -3.07, 38.78], [-3.54, 4.09, 37.01], [-7.55, -3.15, 37.05], [-7.65, -3.11, 35.33], [-2.43, 7.23, 34.84], [-1.52, 4.47, 35.04], [-6.67, 0.5, 34.87], [-1.18, 6.1, 34.67], [-8.84, 3.08, 54.23], [-5.88, 2.06, 54.57], [-5.88, 2.06, 52.85], [-5.95, -2.89, 52.28], [-6.89, 3.46, 52.29], [-4.82, 5.61, 52.28], [-6.48, 5.13, 51.83], [-8.84, 3.08, 50.08], [-6.47, 5.12, 50.1], [-6.48, 5.13, 48.37], [-3.99, -2.52, 47.92], [-6.42, -4.25, 47.92], [-5.48, 3.73, 47.92], [-5.89, 2.06, 47.47], [-8.84, 3.08, 45.75], [-5.89, 2.05, 45.75], [-5.89, 2.06, 44.02], [-5.95, -2.9, 43.57], [-6.88, 3.46, 43.58], [-4.82, 5.61, 43.57], [-6.48, 5.13, 43.12], [-8.84, 3.08, 41.4], [-6.48, 5.12, 41.4], [-6.48, 5.13, 39.67], [-3.99, -2.52, 39.22], [-6.42, -4.25, 39.22], [-5.48, 3.73, 39.22], [-5.9, 2.05, 38.78], [-8.85, 3.07, 37.05], [-6.02, 2.05, 37.05], [-5.94, 2.04, 35.32], [-5.97, -2.98, 34.82], [-6.83, 3.47, 34.84], [-4.9, 5.64, 35.07], [-6.47, 5.12, 34.66], [-5.29, -1.02, 54.23], [-4.1, 7.18, 54.57], [-4.11, 7.18, 52.85], [-4.18, 2.23, 52.28], [-3.34, -0.64, 52.29], [-1.27, 1.52, 52.28], [-2.93, 1.03, 51.83], [-5.3, -1.01, 50.08], [-2.93, 1.02, 50.1], [-2.93, 1.03, 48.37], [-2.22, 2.6, 47.92], [-4.64, 0.87, 47.92], [-1.93, -0.37, 47.92], [-4.11, 7.17, 47.47], [-5.29, -1.02, 45.75], [-4.11, 7.17, 45.75], [-4.11, 7.17, 44.02], [-4.17, 2.22, 43.57], [-3.34, -0.64, 43.58], [-1.28, 1.51, 43.57], [-2.93, 1.03, 43.12], [-5.3, -1.01, 41.4], [-2.93, 1.03, 41.4], [-2.93, 1.03, 39.67], [-2.22, 2.6, 39.22], [-4.64, 0.87, 39.22], [-1.93, -0.37, 39.22], [-4.11, 7.18, 38.78], [-5.32, -1.04, 36.99], [-2.29, -1.92, 37.05], [-2.34, -2.02, 35.33], [-4.21, 2.13, 35.04], [-3.31, -0.63, 34.84], [-1.36, 1.54, 34.9], [-2.97, 1.03, 34.68]], "largest_force_eV_per_A": 0.043}, "notes_on_the_results": {"warnings": ["In the slab of BaAl₂O₄, the elements' potentials have shifted from the bulk's by amounts that differ by 0.44 eV, and their mean places its edges."]}, "run_times": ["structure search with the learned potential PET-MAD and D3 (189 atoms): 472 s on 16 vCPUs (AMD EPYC).", "r²SCAN+rVV10 potentials and edges of a bulk crystal in our DFT code, 2 runs (6 to 14 atoms): 4 to 6 s each on 16 vCPUs (AMD EPYC).", "HSE06 band edges of a bulk crystal in our DFT code, 2 runs (6 to 14 atoms): 11 to 31 s each on 16 vCPUs (AMD EPYC, Intel Xeon).", "r²SCAN+rVV10 relaxation of a slab in our DFT code, 5 runs (84 to 189 atoms): 54 to 667 s each on 16 vCPUs (AMD EPYC, Intel Xeon).", "r²SCAN+rVV10 single point of a slab in our DFT code, 2 runs (189 atoms): 344 to 515 s each on 60 vCPUs (AMD EPYC).", "r²SCAN+rVV10 single point of a slab in our DFT code, 3 runs (84 to 105 atoms): 82 to 315 s each on 16 vCPUs (AMD EPYC, Intel Xeon)."]}